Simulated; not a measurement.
{"formula": "CaScSn2", "space_group": "Amm2", "property": "plasma frequency and Fermi velocity", "method": {"name": "r²SCAN", "program": "The DFT code and BoltzTraP2 26.3.1", "known_error": "In our tests on 28 metals, its plasma frequencies missed the measured ones by 13% in the median and were mostly too high, most of all in the magnets Fe and FeSn, at 1.7 and 2.6 times the measured."}, "notes": ["BoltzTraP2 interpolated the bands from 335 irreducible k-points. The sums over the Fermi surface are at 300 K, without spin–orbit coupling. The plasma frequency is Drude's, unscreened. All electrons are taken to have one mean free path λ, which isn't calculated. Correlations that make electrons heavier are left out."], "values": {"plasma_frequency_eV": 3.29, "rms_fermi_velocity_1e5_m_per_s": 3.97, "resistivity_times_mean_free_path_1e-16_ohm_m2": 19.2, "lowest_plasma_frequency_eV": 2.0, "highest_plasma_frequency_eV": 4.52, "resistivity_times_mean_free_path_along_best_axis_1e-16_ohm_m2": 10.4, "resistivity_times_mean_free_path_along_worst_axis_1e-16_ohm_m2": 46.6}, "structure": {"cell": {"a": 4.213, "b": 4.514, "c": 11.213}, "sites": [["Ca", "2a", 0, 0, 0], ["Sc", "2b", 0.5, 0, 0.2638], ["Sn", "2a", 0, 0, 0.7286], ["Sn", "2b", 0.5, 0, 0.5457]], "relaxed_in": "r²SCAN", "starting_structure": "a guess, made by putting other elements into a known structure and scaling its cell"}, "ground_state": {"method": "r²SCAN", "program": "dft", "energy_above_hull_meV_per_atom": 108, "magnetic_order": "none"}, "notes_on_the_results": {"notes": ["The plasma frequency is 4.52 eV along a, 2.84 along c and 2.00 along b, with a root mean square of 3.29. On their own k-mesh, these sums have 0.70 states per eV and atom at the Fermi level.", "The resistivity times λ is 10.4 × 10⁻¹⁶ Ω m² along a, 25.8 along c and 46.6 along b, with a harmonic mean of 19.2."]}, "run_times": {"this_property": ["r²SCAN single point with band energies, 3 runs (4 atoms, 400 k-points): from 13 s (bands at 137 k-points) to 23 s (bands at 320 k-points) on 4 vCPUs (AMD EPYC), summing to 53 s.", "BoltzTraP2, band interpolation and Boltzmann transport, 2 runs (4 atoms, 3 bands): 3 s (137 irreducible k-points) and 3 s (335 irreducible k-points) on 4 vCPUs (AMD EPYC).", "Together these used 3.9 vCPU-minutes."]}}